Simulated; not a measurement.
{"formula": "La2EuB10O19", "space_group": "C2", "property": "effective masses", "method": {"name": "r²SCAN without spin–orbit coupling or phonons, as the bare bands' conductivity masses, averaged over each edge's carriers at 300 K", "program": "The DFT code and BoltzTraP2 26.3.1"}, "notes": ["A carrier's mass is the harmonic mean over directions.", "The distance to the next band is the least at one k-point, among the states within 0.1 eV of the edge.", "A density-of-states mass is that of one band with both spins which would hold as many carriers.", "Spin–orbit coupling on its heavy atoms can change the masses markedly.", "The moments are held in their order, which a real crystal may have lost at 300 K. Another order, even of nearly the same energy, can halve or double a heavy mass.", "Values are capped at 50 mₑ. A heavier mass is only rough, and the interpolation's noise can make it far too light.", "r²SCAN puts europium's filled 4f states too high, so the holes here may be theirs where a real crystal's aren't.", "Coordinates of k are in the reciprocal axes of the conventional cell.", "The remaining notes are on the crystal's structure and ground state.", "r²SCAN can make the volume of a compound of divalent Eu 5% too small.", "r²SCAN puts europium's filled 4f states too high, so the real gap may be much wider than r²SCAN's.", "r²SCAN can choose the wrong magnetic order, or give one to a crystal that really has none."], "caution": "Some of these results are doubtful; see the notes after them.", "structure": {"cell": {"a": 11.157, "b": 6.578, "c": 9.213, "beta": 91.41}, "sites": [["La", "4c", 0.1641, 0, 0.6452], ["Eu", "2a", 0, 0.1831, 0], ["B", "4c", 0.0386, 0.6758, 0.3433], ["B", "4c", 0.0654, 0.3059, 0.3755], ["B", "4c", 0.1161, 0.4427, 0.7636], ["B", "4c", 0.1724, 0.9837, 0.2953], ["B", "4c", 0.2338, 0.977, 0.0342], ["O", "2b", 0, 0.2314, 0.5], ["O", "4c", 0.0189, 0.2927, 0.7484], ["O", "4c", 0.0721, 0.8743, 0.3699], ["O", "4c", 0.0731, 0.6471, 0.7141], ["O", "4c", 0.1103, 0.5198, 0.388], ["O", "4c", 0.1461, -0.0122, 0.1399], ["O", "4c", 0.1487, 0.4543, 0.9186], ["O", "4c", 0.1753, 0.1867, 0.3615], ["O", "4c", 0.198, -0.0029, 0.8944], ["O", "4c", 0.2164, 0.3759, 0.6759]], "relaxed_in": "r²SCAN", "starting_structure": "a guess, made by putting other elements into another crystal's structure, and relaxing or resizing it with learned potentials"}, "values": {"electron_mass_mₑ": "over 50", "electron_masses_by_direction_mₑ": {"along a": "over 50", "along b": "over 50", "along c": "over 50"}, "electron_density_of_states_mass_mₑ": 34, "effective_density_of_conduction_states_at_300_K_per_cm3": 5e+21, "conduction_bottom_at": "zone-boundary point k = (1, 0, 0)", "distance_to_the_next_conduction_band_of_its_spin_eV": 0.01, "distance_to_the_conduction_bottom_of_the_other_spin_eV": 0.03, "hole_mass_mₑ": "over 50", "hole_masses_by_direction_mₑ": {"along a": "over 50", "along b": "over 50", "normal to the ab plane": "over 50"}, "hole_density_of_states_mass_mₑ": 37, "effective_density_of_valence_states_at_300_K_per_cm3": 5.5e+21, "valence_top_at": "zone-boundary point k = (0.5, 0.5, −0.5)", "distance_to_the_next_valence_band_of_its_spin_eV": 0.0, "distance_to_the_valence_top_of_the_other_spin_eV": "over 3"}, "ground_state": {"method": "r²SCAN", "program": "dft", "energy_above_hull_meV_per_atom": 0, "magnetic_order": "ferromagnetic", "kind_of_order_is_decided_in_this_method": false}, "notes_on_the_results": {"notes": ["Electrons, whose edge lies at the zone-boundary point k = (1, 0, 0): 630 mₑ along a, 640 along b and 4300 along c, with a harmonic mean of 890. Their density-of-states mass, that of one band with both spins which would hold as many carriers as all their valleys do, is 34.2 mₑ. At the edge's own wavevector, the next band of its spin lies 0.03 eV higher. Among the states within 0.1 eV of the edge, that vertical distance falls to about 0.01 eV. The other spin's edge lies about 0.03 eV higher.", "The valence band comes within 0.02 eV of its top at the zone-boundary point k = (1, 0, 0) too.", "Holes, whose edge lies at the zone-boundary point k = (0.5, 0.5, −0.5): 780 mₑ along a, 1600 along b and 2900 normal to the ab plane, with a harmonic mean of 1300. Their band comes within 0.02 eV of that edge at the zone-boundary point k = (1, 0, 0), where the gap counts as direct. Their density-of-states mass, that of one band with both spins which would hold as many carriers as all their valleys do, is 36.5 mₑ. At the edge's own wavevector, the next band of its spin lies 0.01 eV lower. Among the states within 0.1 eV of the edge, that vertical distance falls to zero. The other spin's edge lies about 4.94 eV lower.", "HSE06 puts the conduction bottom near k = (0, 0.67, 0), so the electrons' masses may differ from these.", "HSE06 puts the valence top near k = (0, 0.67, 0), so the holes' masses may differ from these.", "The gap of these bands, 0.32 eV, is well under HSE06's, 2.97, so their edges may be other states than the real ones, or have other shapes.", "The remaining notes are on the crystal's structure and ground state.", "The magnetic order is undecided, since the lowest states are too close to rank with confidence."], "on_the_method": {"known_error": "We have no test on magnets or on bands as narrow as its electrons' and holes', whose masses depend strongly on the functional, and whose real carriers often hop as small polarons."}}, "run_times": {"this_property": ["r²SCAN single point with band energies, 4 runs (32 atoms, 120 k-points, spin-polarised): from 66 s (bands at 40 k-points) to 4.9 min (bands at 320 k-points) on 16 vCPUs (Intel Xeon), summing to 12 min.", "BoltzTraP2, band interpolation and Boltzmann transport (32 atoms, 35 bands, 53 irreducible k-points): 9 s on 4 vCPUs (Intel Xeon).", "Together these used 3.3 vCPU-hours."]}}